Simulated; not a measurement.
{"title": "A molecule parts over two of the surface's atoms (the etchant: HF; the proton's relay: none; the surface: bare rutile TiO₂(110); the earlier steps: 2 × HF on one Ti; the atoms to which its halves are drawn: Ti and O)", "sort": "a molecule parts over two of the surface's atoms", "series": [{"series": "A molecule parts over two of the surface's atoms (the etchant: HF; the proton's relay: none; the earlier steps: 2 × HF on one cation; the atoms to which its halves are drawn: a cation and O)", "what_changes": "the surface and its site", "here": "bare rutile TiO₂(110); Ti and O"}, {"series": "A molecule parts over two of the surface's atoms (the etchant: HF; the proton's relay: none; the surface: bare rutile TiO₂(110); the atoms to which its halves are drawn: Ti and O; the earlier steps' gas: HF)", "what_changes": "the number of earlier steps on that atom", "here": "2"}, {"series": "A molecule parts over two of the surface's atoms (the etchant: HX; the proton's relay: none; the surface: bare rutile TiO₂(110); the earlier steps: 2 × HX on one Ti; the atoms to which its halves are drawn: Ti and O)", "what_changes": "the halogen X", "here": "F"}], "method": "The structures were to be converged with r²SCAN+rVV10 on a slab, in the DFT code, after any search for them with a learned potential.", "no_result": "It reacted in another way first. Nor did the potential find a product that holds together.", "run_times": ["search for the lowest product with the learned potential PET-MAD and D3(BJ), 3 runs (128 to 132 atoms): 435 to 523 s each on 16 vCPUs (AMD EPYC, Intel Xeon).", "r²SCAN+rVV10 relaxation, with the learned potential PET-MAD choosing the steps, 9 runs (126 to 132 atoms): 64 to 312 s each on 16 vCPUs (AMD EPYC, Intel Xeon).", "r²SCAN+rVV10 single point, with a search for lower electronic states, 9 runs (126 to 132 atoms): 154 to 701 s each on 16 vCPUs (AMD EPYC, Intel Xeon).", "r²SCAN+rVV10 relaxation of a molecule in the DFT code, with the learned potential PET-MAD choosing the steps (2 atoms): 11 s on 8 vCPUs (AMD EPYC).", "r²SCAN+rVV10 single point of a molecule in the DFT code, with a search for lower electronic states (2 atoms): 17 s on 8 vCPUs (AMD EPYC).", "relaxations with the learned potential PET-MAD and D3(BJ) (130 atoms): 425 s on 8 vCPUs (AMD EPYC).", "search for the step's paths with the learned potential PET-MAD and D3(BJ) (132 atoms): 4,543 s on 16 vCPUs (AMD EPYC).", "starts for a second search with the learned potential PET-MAD and D3(BJ) (132 atoms): 382 s on 8 vCPUs (AMD EPYC).", "searches for saddles and their ends with a learned potential, and not DFT (132 atoms): 53 s on one shared H100.", "r²SCAN+rVV10 search for saddles and their ends in the DFT code, with the learned potential PET-MAD choosing the steps (132 atoms): 2,290 s on 16 vCPUs (Intel Xeon)."]}